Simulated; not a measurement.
{"formula": "Tl2AtBr", "space_group": "R-3m", "property": "Bader charges", "method": {"name": "r²SCAN+rVV10, with Bader's analysis of the density", "program": "our DFT code", "known_error": "In our tests on over 100 crystals, our DFT code's and VASP's mean charges of an element differed by 0.01 e in the median, and by about 0.3 e at most, in perchlorates, where our DFT code's match a calculation with all the electrons."}, "notes": ["A Bader charge is not an oxidation state: in a salt it's usually smaller, and in an alloy it also counts how the atoms share the space.", "Our own script averages the atoms' charges, and gives any maximum of the density on a bond between two like atoms of a non-metal or metalloid to those atoms.", "The values leave out spin–orbit coupling.", "The remaining notes are on the crystal's structure and ground state.", "Nearly all the compounds of At from which the hull is built are copies of like elements' compounds, so a missing competing phase is likelier than usual.", "Spin–orbit coupling, left out unless a result names it, is strong in At. In our r²SCAN tests it raised four astatides' formation energies by 0.2 eV per At atom, lowered KAtF₄'s by as much, and narrowed the astatides' gaps by up to 0.9 eV.", "Without spin–orbit coupling, the gap in r²SCAN+rVV10 of a halide of Tl or Pb is typically about 10% too narrow.", "With spin–orbit coupling a gap in r²SCAN+rVV10 is usually too narrow, so it needn't be nearer the real one than the gap without."], "values": {"mean_charges_e": {"Tl": 0.6, "At": -0.52, "Br": -0.67}, "mean_basin_volumes_Å3": {"Tl": 33.4, "At": 53.2, "Br": 38.7}}, "structure": {"cell": {"a": 4.874, "c": 23.142}, "sites": [["Tl", "6c", 0, 0, 0.2416], ["At", "3a", 0, 0, 0], ["Br", "3b", 0, 0, 0.5]], "relaxed_in": "r²SCAN+rVV10", "starting_structure": "a guess, made by putting other elements into another crystal's structure, with its cell estimated from like compounds, by learned potentials and a fit to DFT's volumes"}, "ground_state": {"method": "r²SCAN+rVV10", "program": "our DFT code", "energy_above_hull_meV_per_atom": 28, "magnetic_order": "none"}, "run_times": {"this_property": ["Our DFT code, r²SCAN+rVV10 single point with Bader charges (4 atoms, 256 k-points): 8 s on 4 vCPUs (Intel Xeon)."]}}